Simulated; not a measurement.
{"material": "I4/mmm KrF₂(211) on P6₃/mmc K₃Sb(0001)", "family": "junctions of semiconductors and insulators", "design": {"substrate": "K3Sb", "film": "KrF2", "fit": 1}, "method": "Our DFT code. r²SCAN+rVV10 with PAW at 480 eV and a dipole correction, on two stoichiometric slabs that meet at one interface, in vacuum. A metal's slab is about 12 Å thick, and another's about 18 to 22 Å, or less in the densest crystals. The learned potential PET-MAD, with D3, thins the strained film, relaxes each slab's far face, and searches the placings of a few stored endings. It moves a magnetic metal, and some other magnets, only as a whole, and those thin as a usual metal does. For up to three pairs of endings, DFT then relaxes up to 6 Å on each side of the interface, with the rest of the film rigid, and the same atoms of each slab alone. The values are those of the pair with the highest work of separation less the cost of its two cuts, which is the potential's less what the bare slabs gain in DFT. Band edges are the unstrained bulk crystals' in HSE06, plus spin–orbit shifts from r²SCAN in VASP where an element is as heavy as Cu (in a magnet, only with Se, Br, Te or I). They are lined up by the atoms' potentials in each slab's middle, and followed to the interface along any field there. Where a metal's carriers enter r²SCAN's own bands, they are read just behind the relaxed atoms. The crystals were relaxed once beforehand in VASP's r²SCAN+rVV10, and PET-MAD ranked their faces.", "check_against_measurements": {"summary": "The valence offsets were compared with published measurements on 103 pairs, whatever face was measured, and the conduction offsets on 40, many of them derived from measured gaps. They were 0.91 and 0.93 eV off (root mean square). Half of the valence offsets were within 0.38 eV, but 19 missed by over 1 eV, and the worst by 3.9 eV. Sorted afterwards, those with a face that is said to be made neutral by a partly filled plane, or with a warning of a field, did no better than predicting no change, and those with a gap of over 6 eV were about 1.2 eV off. The work and the dipole are unchecked. About a fifth of the library was added after this comparison: most of its magnets, ordered alloys and semimetals, every crystal of over 24 atoms, and those with Pr, Nd or a noble gas.", "properties": {"valence offset": {"bar": "missed, with a mean error in a change of 0.92 eV, against a bar of 0.35 and 1.76 for predicting no change", "least_change_taken_as_resolved": "0.95 eV"}, "conduction offset": {"bar": "missed, with a mean error in a change of 0.70 eV, against a bar of 0.35 and 1.42 for predicting no change", "least_change_taken_as_resolved": "0.95 eV"}}}, "known_limit": "Our DFT code often warns that a k-mesh, which is shifted off Γ, lacks the crystal's symmetry. For 107 bulk crystals with that warning, the HSE06 gaps were within 0.1 eV of VASP's. Its effect on the slabs is untested.", "no_result": "In the learned potential PET-MAD the two crystals' atoms mix at once, so the search found no abrupt interface.", "run_times": ["HSE06 band edges of a bulk crystal in our DFT code, 2 runs (3 to 8 atoms): 5 to 23 s each on 16 vCPUs (AMD EPYC, Intel Xeon).", "r²SCAN+rVV10 potentials and edges of a bulk crystal in our DFT code, 2 runs (3 to 8 atoms): 4 to 6 s each on 16 vCPUs (AMD EPYC)."]}